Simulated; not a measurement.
{"formula": "FrMgSb", "space_group": "P4/nmm", "property": "Bader charges", "method": {"name": "r²SCAN+rVV10, with Bader's analysis of the density", "program": "our DFT code", "known_error": "In our tests on over 100 crystals, our DFT code's and VASP's mean charges of an element differed by 0.01 e in the median, and by about 0.3 e at most, in perchlorates, where our DFT code's match a calculation with all the electrons."}, "notes": ["A Bader charge is not an oxidation state: in a salt it's usually smaller, and in an alloy it also counts how the atoms share the space.", "Our own script averages the atoms' charges, and gives any maximum of the density on a bond between two like atoms of a non-metal or metalloid to those atoms.", "The values leave out spin–orbit coupling.", "The remaining notes are on the crystal's structure and ground state.", "Nearly all the compounds of Fr from which the hull is built are copies of like elements' compounds, so a missing competing phase is likelier than usual.", "Without spin–orbit coupling, a narrow gap in r²SCAN+rVV10 of a compound of Sb, Te, Hg or Tl can be too wide as well as too narrow.", "With spin–orbit coupling a gap in r²SCAN+rVV10 is usually too narrow, so it needn't be nearer the real one than the gap without."], "values": {"mean_charges_e": {"Fr": 0.68, "Mg": 1.54, "Sb": -2.21}, "mean_basin_volumes_Å3": {"Fr": 44.8, "Mg": 8.0, "Sb": 57.5}}, "structure": {"origin_choice": 2, "cell": {"a": 4.92, "c": 9.121}, "sites": [["Fr", "2c", 0.25, 0.25, 0.3605], ["Mg", "2a", 0.75, 0.25, 0], ["Sb", "2c", 0.25, 0.25, 0.8259]], "relaxed_in": "r²SCAN+rVV10", "starting_structure": "a guess, made by putting other elements into another crystal's structure, with its cell estimated from like compounds, by learned potentials and a fit to DFT's volumes"}, "ground_state": {"method": "r²SCAN+rVV10", "program": "our DFT code", "energy_above_hull_meV_per_atom": 0, "magnetic_order": "none"}, "run_times": {"this_property": ["Our DFT code, r²SCAN+rVV10 single point with Bader charges (6 atoms, 192 k-points): 18 s on 4 vCPUs (Intel Xeon)."]}}